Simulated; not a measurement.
{"formula": "Ti2TaAl", "space_group": "Cmcm", "property": "Bader charges", "method": {"name": "r²SCAN, with Bader's analysis of the density", "program": "our DFT code", "known_error": "In our tests on over 100 crystals, our DFT code's and VASP's mean charges of an element differed by 0.01 e in the median, and by about 0.3 e at most, in perchlorates, where our DFT code's match a calculation with all the electrons."}, "notes": ["A Bader charge is not an oxidation state: in a salt it's usually smaller, and in an alloy it also counts how the atoms share the space.", "Our own script averages the atoms' charges, and gives any maximum of the density on a bond between two like atoms of a non-metal or metalloid to those atoms.", "Electrons between the atoms, as in an electride, count as an atom's unless the density has a maximum there.", "The values leave out spin–orbit coupling."], "structure": {"cell": {"a": 6.083, "b": 9.448, "c": 4.647}, "sites": [["Ti", "8g", 0.2315, 0.0976, 0.25], ["Ta", "4c", 0, 0.3638, 0.25], ["Al", "4c", 0, 0.8338, 0.25]], "relaxed_in": "r²SCAN", "starting_structure": "a guess, made by putting other elements into another crystal's structure, and relaxing or resizing it with learned potentials"}, "values": {"mean_charges_e": {"Ti": 0.88, "Ta": -0.96, "Al": -0.81}, "mean_basin_volumes_Å3": {"Ti": 12.1, "Ta": 23.6, "Al": 19.0}}, "ground_state": {"method": "r²SCAN", "program": "our DFT code", "energy_above_hull_meV_per_atom": 11, "magnetic_order": "none"}, "run_times": {"this_property": ["Our DFT code, r²SCAN single point with Bader charges (8 atoms, 672 k-points): 39 s on 4 vCPUs (AMD EPYC)."]}}